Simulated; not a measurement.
{"material": "Pna2₁ MgGeN₂(010) on I4₁/a SrMoO₄(001)", "family": "junctions of semiconductors and insulators", "design": {"substrate": "SrMoO4", "film": "MgGeN2", "fit": 1}, "method": "One abrupt interface between two stoichiometric slabs in vacuum, at 0 K, with the film strained to the substrate. Indices are on the axes of each space group's standard setting. Each crystal was relaxed beforehand in r²SCAN+rVV10 in VASP. The learned potential PET-MAD ranked its faces and endings, and with D3 chose the arrangement, and but for magnetic metals and some other magnets set the film's thinning and inner displacements and each slab's far face, which DFT holds as they are. r²SCAN+rVV10 in our DFT code (PAW, 480 eV, dipole correction) relaxed up to 6 Å on each side of the interface, and the same atoms of each slab alone, for up to three pairs of endings. The values are those of the pair with the highest work of separation less the cost of its two cuts, which is the potential's less what the bare slabs gain in DFT. Band edges are those of the unstrained bulk crystals in HSE06, plus any spin–orbit shift from r²SCAN in VASP, lined up by the atoms' potentials in each slab's middle, and followed to the interface along any field there.", "check_against_measurements": {"summary": "The valence offsets were compared with published measurements on 103 pairs, whatever face was measured, and the conduction offsets on 40, many of them derived from measured gaps. They were 0.91 and 0.93 eV off (root mean square). Half of the valence offsets were within 0.38 eV, but 19 missed by over 1 eV, and the worst by 3.9 eV. Sorted afterwards, those with a face that is said to be made neutral by a partly filled plane, or with a warning of a field, did no better than predicting no change, and those with a gap of over 6 eV were about 1.2 eV off. The work and the dipole are unchecked. About a fifth of the library was added after this comparison: most of its magnets, ordered alloys and semimetals, every crystal of over 24 atoms, and those with Pr, Nd or a noble gas.", "properties": {"valence offset": {"bar": "missed, with a mean error in a change of 0.92 eV, against a bar of 0.35 and 1.76 for predicting no change", "least_change_taken_as_resolved": "0.95 eV"}, "conduction offset": {"bar": "missed, with a mean error in a change of 0.70 eV, against a bar of 0.35 and 1.42 for predicting no change", "least_change_taken_as_resolved": "0.95 eV"}}}, "known_limit": "Our DFT code often warns that a k-mesh, which is shifted off Γ, lacks the crystal's symmetry. For 107 bulk crystals with that warning, the HSE06 gaps were within 0.1 eV of VASP's. Its effect on the slabs is untested.", "warnings": ["Nothing tests how far the two crystals would react in time, or whether this interface could be grown. Other faces, endings or oxygen contents can give very different values."], "substrate": {"formula": "SrMoO4", "space_group": "I4_1/a", "lattice_lengths_A": [5.392, 5.392, 11.893], "face": "(001)", "cells_in_the_ending": 1, "outer_planes_before_relaxing": "O₂, SrMo at 1.0 Å, O₂ at 2.0 Å, O₂ at 3.0 Å", "on_the_relaxed_bare_face": "each element's outermost atom lies at a depth of 0.0 Å for O, 1.0 Å for Sr and 1.0 Å for Mo", "hse06_gap_eV": 5.18, "r2scan_rvv10_gap_without_spin_orbit_coupling_eV": 4.1, "spin_orbit_coupling_included": true, "bare_ionisation_energy_eV": 8.21, "bare_electron_affinity_eV": 3.02}, "film": {"formula": "MgGeN2", "space_group": "Pna2_1", "lattice_lengths_A": [5.491, 6.593, 5.162], "face": "(010)", "cells_in_the_ending": 1, "outer_planes_before_relaxing": "MgGeN₂, MgGeN₂ at 1.8 Å", "on_the_relaxed_bare_face": "each element's outermost atom lies at a depth of 0.0 Å for N, 0.1 Å for Mg and 0.4 Å for Ge", "note": "The lattice lengths are the unstrained crystal's, and the bare levels the strained film's.", "hse06_gap_eV": 4.17, "r2scan_rvv10_gap_without_spin_orbit_coupling_eV": 3.33, "spin_orbit_coupling_included": true, "bare_ionisation_energy_eV": 6.56, "bare_electron_affinity_eV": 2.4}, "fit": "1 cell of MgGeN₂(010) on 1 of SrMoO₄(001), with [001] along [100], in 29.1 Å² and 90 atoms; the film is strained by +4.5% and −1.8% in the plane and −0.5% along its normal", "values": {"valence_offset_eV": 1.28, "conduction_offset_eV": 0.26, "work_of_separation_J_per_m2": 1.68, "shortest_distance_across_A": 1.83, "interface_dipole_eV": -0.37, "alignment": "staggered (type II), with the lower conduction edge in SrMoO₄ and the higher valence edge in MgGeN₂"}, "standard_errors": {"work_of_separation_J_per_m2": 0.02, "valence_offset_eV": 0.1, "conduction_offset_eV": 0.1, "interface_dipole_eV": 0.12, "shortest_distance_across_A": 0.02}, "definitions": {"valence_offset_eV": "The film's valence edge less the substrate's.", "conduction_offset_eV": "The film's conduction edge less the substrate's.", "work_of_separation_J_per_m2": "The energy to part the interface into two relaxed slabs, with the film still strained.", "shortest_distance_across_A": "The shortest distance between an atom of the substrate and one of the film.", "interface_dipole_eV": "How far joining raises the film's levels against the substrate's, from where a common vacuum level puts them.", "standard_errors": "Rough allowances for tied endings, a field in a slab, charge in r²SCAN's bands or a semimetal's gap on the k-mesh. They aren't statistical, and leave out the method's own error."}, "search": ["the learned potential PET-MAD, with D3's dispersion, relaxed 64 placings of 2 pairs of endings, and has a work of separation of 1.69 J/m² for this one", "SrMoO₄ ends, before relaxing and in one cell of its face, in O₂, SrMo at 1.0 Å, O₂ at 2.0 Å, O₂ at 3.0 Å", "MgGeN₂ ends, before relaxing and in one cell of its face, in MgGeN₂, MgGeN₂ at 1.8 Å"], "other_endings": ["in the same DFT with MgGeN₂ ending in another arrangement of the same planes, which ranks 0.00 J/m² behind: valence offset +1.47 eV, conduction offset +0.45 eV, dipole −0.13 eV and work of separation 1.64 J/m², with a bare ionisation energy of 6.60 eV for MgGeN₂ and Ge–O nearest across (its joined cell's furthest atom, of O, moved 0.97 Å)", "another pair of endings ties with the first, in this ranking or in the potential's alone, so its values could have come first"], "bonding": "shortest distance across 1.83 Å (Ge–O, the film's atom first); contacts within 1.17 times their covalent radii and 0.7 Å of both atoms' shortest: Ge–O 3.4 per nm² at 1.83 Å, Mg–O 3.4 per nm² at 1.97 Å, N–Mo 3.4 per nm² at 2.07 Å, N–Sr 3.4 per nm² at 2.64 Å", "structure": {"cell_A": [[5.392, 0.0, 0.0], [0.0, 5.392, 0.0], [0.0, 0.0, 53.76]], "symbols": "O O Sr Mo O O O O Sr Mo O O O O Sr Mo O O O O Sr Mo O O O O Sr Mo O O O O Sr Mo O O O O Sr Mo O O N Mg Ge N N Ge Mg N N Mg Ge N N Ge Mg N N Mg Ge N N Ge Mg N N Mg Ge N N Ge Mg N N Mg Ge N N Ge Mg N N Mg Ge N N Ge Mg N", "substrate_atoms": 42, "positions_from_the_learned_potential_A": [[0.83, 4.21, 7.25], [4.55, 1.18, 7.26], [2.69, 2.7, 8.22], [5.39, 0.0, 8.24], [4.1, 4.54, 9.16], [1.29, 0.85, 9.17], [1.27, 3.49, 10.18], [4.12, 1.9, 10.18], [2.69, 0.0, 11.15], [5.39, 2.7, 11.14], [4.63, 3.95, 12.13], [0.76, 1.44, 12.13], [3.46, 1.42, 13.15], [1.93, 3.97, 13.15], [5.39, 5.39, 14.13], [2.7, 2.7, 14.13], [1.42, 1.93, 15.11], [3.97, 3.46, 15.11], [3.97, 0.76, 16.12], [1.42, 4.63, 16.12], [5.39, 2.7, 17.1], [2.7, 5.39, 17.1], [1.93, 1.27, 18.08], [3.46, 4.12, 18.08], [0.76, 4.12, 19.1], [4.63, 1.27, 19.1], [2.7, 2.7, 20.08], [5.39, 5.39, 20.08], [4.12, 4.63, 21.06], [1.27, 0.76, 21.06], [1.27, 3.47, 22.07], [4.08, 1.94, 22.11], [2.69, 5.37, 23.06], [0.0, 2.7, 23.03], [4.61, 3.96, 24.01], [0.73, 1.38, 23.96], [3.4, 1.53, 25.49], [1.89, 3.89, 25.05], [0.09, 5.35, 25.9], [2.6, 2.85, 26.35], [0.68, 2.52, 26.8], [3.6, 4.21, 27.0], [5.38, 2.73, 46.51], [0.83, 4.54, 46.36], [3.71, 2.96, 46.11], [2.86, 4.55, 46.24], [2.88, 1.86, 44.9], [3.48, 0.11, 44.77], [0.77, 1.93, 44.8], [5.36, 0.03, 44.65], [2.66, 4.79, 43.24], [3.45, 2.86, 43.09], [0.77, 4.7, 43.12], [0.21, 2.93, 43.01], [0.2, 0.24, 41.61], [0.78, 2.0, 41.49], [3.45, 0.15, 41.48], [2.66, 2.07, 41.37], [5.36, 2.71, 39.96], [0.75, 4.63, 39.85], [3.47, 2.79, 39.85], [2.91, 4.56, 39.73], [2.91, 1.87, 38.32], [3.47, 0.1, 38.2], [0.75, 1.94, 38.2], [5.36, 0.01, 38.09], [2.66, 4.76, 36.68], [3.45, 2.85, 36.57], [0.77, 4.7, 36.57], [0.2, 2.94, 36.44], [0.2, 0.24, 35.05], [0.78, 2.0, 34.92], [3.45, 0.15, 34.92], [2.66, 2.07, 34.8], [5.36, 2.71, 33.4], [0.75, 4.63, 33.29], [3.47, 2.79, 33.28], [2.9, 4.56, 33.17], [2.9, 1.86, 31.76], [3.47, 0.09, 31.66], [0.76, 1.94, 31.65], [5.36, 0.01, 31.55], [2.65, 4.75, 30.16], [3.48, 2.85, 29.98], [0.78, 4.7, 30.02], [0.19, 2.94, 29.89], [0.19, 0.25, 28.55], [0.88, 1.93, 28.52], [3.5, 0.15, 28.44], [2.69, 2.02, 28.27]], "relaxed_positions_A": [[0.83, 4.21, 7.25], [4.55, 1.18, 7.26], [2.69, 2.7, 8.22], [5.39, 0.0, 8.24], [4.1, 4.54, 9.16], [1.29, 0.85, 9.17], [1.27, 3.49, 10.18], [4.12, 1.9, 10.18], [2.69, 0.0, 11.15], [5.39, 2.7, 11.14], [4.63, 3.95, 12.13], [0.76, 1.44, 12.13], [3.46, 1.42, 13.15], [1.93, 3.97, 13.15], [5.39, 5.39, 14.13], [2.7, 2.7, 14.13], [1.42, 1.93, 15.11], [3.97, 3.46, 15.11], [3.97, 0.76, 16.12], [1.42, 4.63, 16.12], [5.39, 2.7, 17.1], [2.7, 5.39, 17.1], [1.93, 1.27, 18.08], [3.46, 4.12, 18.08], [0.76, 4.12, 19.1], [4.63, 1.27, 19.1], [2.7, 2.7, 20.08], [5.39, 5.39, 20.08], [4.12, 4.63, 21.06], [1.27, 0.76, 21.06], [1.28, 3.46, 22.05], [4.1, 1.94, 22.08], [2.7, 5.37, 23.08], [0.01, 2.69, 23.03], [4.62, 3.94, 24.0], [0.72, 1.35, 23.95], [3.4, 1.49, 25.47], [1.87, 3.81, 25.0], [0.11, 5.31, 25.89], [2.61, 2.83, 26.32], [0.67, 2.56, 26.77], [3.58, 4.22, 26.95], [5.36, 2.75, 46.49], [0.81, 4.56, 46.34], [3.69, 2.98, 46.1], [2.84, 4.57, 46.23], [2.86, 1.88, 44.88], [3.46, 0.13, 44.76], [0.75, 1.95, 44.78], [5.34, 0.04, 44.64], [2.65, 4.8, 43.23], [3.43, 2.88, 43.08], [0.75, 4.72, 43.11], [0.19, 2.95, 42.99], [0.18, 0.26, 41.59], [0.76, 2.02, 41.47], [3.43, 0.17, 41.47], [2.64, 2.08, 41.35], [5.34, 2.72, 39.95], [0.73, 4.65, 39.84], [3.45, 2.81, 39.83], [2.89, 4.58, 39.71], [2.89, 1.89, 38.3], [3.45, 0.11, 38.19], [0.73, 1.96, 38.18], [5.34, 0.03, 38.07], [2.64, 4.78, 36.67], [3.43, 2.87, 36.55], [0.75, 4.72, 36.55], [0.18, 2.95, 36.42], [0.18, 0.26, 35.03], [0.76, 2.02, 34.91], [3.43, 0.17, 34.91], [2.64, 2.08, 34.79], [5.34, 2.72, 33.38], [0.73, 4.65, 33.28], [3.45, 2.81, 33.27], [2.88, 4.58, 33.15], [2.88, 1.88, 31.74], [3.45, 0.11, 31.63], [0.74, 1.96, 31.63], [5.34, 0.03, 31.52], [2.64, 4.77, 30.12], [3.46, 2.86, 29.95], [0.76, 4.72, 29.99], [0.17, 2.96, 29.86], [0.17, 0.27, 28.51], [0.85, 1.95, 28.49], [3.48, 0.15, 28.4], [2.67, 2.02, 28.23]], "largest_force_eV_per_A": 0.047}, "run_times": ["structure search with the learned potential PET-MAD and D3 (90 atoms): 333 s on 16 vCPUs (AMD EPYC).", "r²SCAN+rVV10 potentials and edges of a bulk crystal in our DFT code, 2 runs (12 to 16 atoms): 9 to 10 s each on 16 vCPUs (AMD EPYC, Intel Xeon).", "HSE06 band edges of a bulk crystal in our DFT code, 2 runs (12 to 16 atoms): 11 to 14 s each on 16 vCPUs (AMD EPYC).", "r²SCAN+rVV10 relaxation of a slab in our DFT code, 5 runs (42 to 90 atoms): 48 to 272 s each on 16 vCPUs (AMD EPYC, Intel Xeon).", "r²SCAN+rVV10 single point of a slab in our DFT code, 5 runs (42 to 90 atoms): 15 to 77 s each on 16 vCPUs (AMD EPYC)."]}